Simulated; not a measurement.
{"series": "Defects on a site of Hf in zircon-type HfSiO4, at the charge -2", "what_changes": "the guest", "about": "These values are gathered from the members' own records, and the series may have further members that aren't given here. A pair of members is compared in the methods that have both. The methods disagree on it if two put it in opposite orders, each by more than any stated margin, and it's otherwise too close to tell if one is within that margin. Signs are counted likewise. A percentage is null where the mean size is within the margin. Agreement between methods doesn't show that they're right.", "quantities": [{"quantity": "the relaxation volume with the Fermi level tied to the valence band's edge, in Å³", "methods_and_checks": ["Plane-wave PAW DFT, from supercells' stresses, with each method on its own lattice. Against measurements, and as a share of their mean size, HSE06 missed the volumes of 12 dopants in Si, Ge, GaAs and diamond by 20% on average, the pressure shifts of 16 levels in Si, Ge, GaAs and InP by 19%, and the traceless dipoles of 6 defects in Si and diamond by 26%, with every clear sign right. Most of those levels' shifts are largely the band's own. No other host was checked, and so no oxide or nitride."], "members": [{"member": "Co on a site of Hf", "HSE06": 3.3, "DD-r²SCAN": 2.9, "r²SCAN": 2.8}, {"member": "Cu on a site of Hf", "HSE06": 1.0, "DD-r²SCAN": 0.7, "r²SCAN": 0.8}, {"member": "Fe on a site of Hf", "HSE06": 4.6, "DD-r²SCAN": 4.2, "r²SCAN": 4.1}, {"member": "Ge on a site of Hf", "HSE06": 11.7, "DD-r²SCAN": 11.2, "r²SCAN": 11.4, "HSEsol": 10.9}, {"member": "Mn on a site of Hf", "HSE06": 6.0, "DD-r²SCAN": 5.6, "r²SCAN": 5.6}, {"member": "Ni on a site of Hf", "HSE06": 2.8, "DD-r²SCAN": 2.3, "r²SCAN": 2.3}, {"member": "Si on a site of Hf", "HSE06": 10.6, "DD-r²SCAN": 10.5, "r²SCAN": 10.6}, {"member": "Sn on a site of Hf", "HSE06": 18.9, "DD-r²SCAN": 18.3, "r²SCAN": 18.5, "HSEsol": 17.9}, {"member": "Ti on a site of Hf", "HSE06": 6.8, "DD-r²SCAN": 6.6, "r²SCAN": 6.2}, {"member": "Zn on a site of Hf", "HSE06": 2.8, "DD-r²SCAN": 2.1, "r²SCAN": 2.3}, {"member": "a vacancy of Hf", "HSE06": 8.1, "DD-r²SCAN": 6.6, "r²SCAN": 6.8}, {"member": "vanadium on a site of Hf", "HSE06": 5.6, "DD-r²SCAN": 5.4, "r²SCAN": 5.2}], "agreement": {"margin": 0.7, "all methods": {"on_each_member's_sign": {"agree": 11, "disagree": 0, "too_close_to_tell": 1}, "on_each_pair's_order": {"agree": 59, "disagree": 0, "too_close_to_tell": 7}}, "DD-r²SCAN against HSE06": {"on_each_member's_sign": {"agree": 11, "disagree": 0, "too_close_to_tell": 1}, "on_each_pair's_order": {"agree": 60, "disagree": 0, "too_close_to_tell": 6}, "mean_difference": -0.483, "mean_absolute_difference_as_percent_of_the_mean_size": 7.1, "mean_absolute_difference_in_changes_between_members_as_percent_of_their_mean_size": 6.6}, "r²SCAN against HSE06": {"on_each_member's_sign": {"agree": 12, "disagree": 0}, "on_each_pair's_order": {"agree": 60, "disagree": 0, "too_close_to_tell": 6}, "mean_difference": -0.467, "mean_absolute_difference_as_percent_of_the_mean_size": 6.8, "mean_absolute_difference_in_changes_between_members_as_percent_of_their_mean_size": 5.6}, "HSEsol against HSE06": {"on_each_member's_sign": {"agree": 2, "disagree": 0}, "on_each_pair's_order": {"agree": 1, "disagree": 0}, "mean_difference": -0.9, "mean_absolute_difference_as_percent_of_the_mean_size": 5.9, "mean_absolute_difference_in_changes_between_members_as_percent_of_their_mean_size": 2.8}}}]}